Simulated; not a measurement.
{"property": "segregation of a dopant, solute or vacancy to a planar fault", "host": "InP", "host_structure": "zinc-blende", "fault": "coherent twin boundary on (1 1 1)", "guest": "a vacancy of P, at a charge of +1", "series": ["Guests on sites of P at the coherent twin boundary on (1 1 1) in zinc-blende InP"], "definition": "A segregation energy is that of the cell with the guest at a site, less that with it at the reference, 8.2 Å from the fault's middle. A negative one means that the fault binds the guest. The twin is a rotated one, which keeps the crystal's polarity. The cell has a uniform background of opposite charge, and no free carriers. The record is for this charge alone, which needn't be the stable one. The fault is polar: in r²SCAN an electron's potential energy steps by +0.015 eV across it, as the height rises towards the cation face. So a positive guest lies 0.015 eV higher anywhere below the fault, until free carriers screen the step. Its energies are shifted to count from the crystal on the other side, with the repeated cell's own field taken out. Every method takes r²SCAN's step, so they agree more than they otherwise would. ", "method": "r²SCAN in VASP 6.6.1, with plane waves and PAW, in a fixed periodic cell of 240 sites, in which the faults lie 17 Å apart and the guest 14.6 Å from its images. The learned potential PET-MAD, which knows no charge, relaxed 15 starts, with the guest or its neighbours pushed off each site. r²SCAN relaxed every atom, from each ideal site, shaken and without symmetry. It took the PAW files P and In, and our own optimiser moved the atoms. Any Bader charges are critic2's, on VASP's grid, and any moments are within the PAW spheres. The plane waves had a cutoff of 350 eV, with Gaussian smearing of 0.01 eV, and energies are taken to zero width. The k-mesh was 2×2×1, shifted off Γ. Each final structure was run with and without spin, unless it had closed shells and a gap of over 0.4 eV, and the lower state kept. HSE06 and PBEsol repeated the main sites as single points on r²SCAN's structures, at 350 and 350 eV. The structures were scaled by 0.998 for PBEsol, which brings the pure host to that functional's own volume. HSE06 began from r²SCAN's spin, at the one k-point (¼, ¼, ¼) and with a coarser grid for the orbitals, and its energies add r²SCAN's change from those to its own mesh and grid. There is no spin–orbit coupling, and no vibration or temperature. Neighbours are listed out to 3.14 Å, or to 1.22 times the nearest one's distance if that is more. The clean fault's and the perfect crystal's values are from smaller cells, with their own meshes and cutoffs. VASP's warning BRMIX is harmless where it comes from starting a charged cell with neutral atoms' densities.", "known_errors": "No segregation energy has been checked against a measurement. Wider or longer cells moved ten guests' energies by 0.003 eV (3%) on average, and at most by 0.019. A search with about three times the starts, and harder shakes, changed one of 32 cases drawn at random by over 0.01 eV: an interstitial H, by 0.08. None of those guests had a lone pair. Any checks and tests that are quoted were made in another program, our DFT code, on like cells. On 33 cases in semiconductors, the two programs' segregation energies differed on average by 0.005 eV (2%) in r²SCAN and 0.004 (2%) in HSE06, and at most by 0.04 of 1.5 eV.", "segregation_energy_on_the_site_nearest_the_fault's_middle_eV": {"r2SCAN": -0.02, "HSE06": -0.02, "PBEsol": -0.027}, "agreement": "The methods agree on the sign. They span 0.007, or 31% of their mean size.", "sites": [{"height_ang": 1.29, "segregation_energy_eV": {"r2SCAN": -0.02, "HSE06": -0.02, "PBEsol": -0.027}, "r2SCAN": {"without_the_guest": {"stacking": "hexagonal", "neighbours_ang": "3 In at 2.574, 1 In at 2.582"}, "neighbours_ang": "1 In at 2.122, 1 In at 2.175, 2 In at 2.931", "gap_on_a_mesh_that_misses_the_band_edges_eV": 1.24}}, {"height_ang": -2.15, "segregation_energy_eV": {"r2SCAN": 0.001, "HSE06": -0.001, "PBEsol": -0.001}, "r2SCAN": {"without_the_guest": {"stacking": "cubic", "neighbours_ang": "4 In at 2.576"}, "neighbours_ang": "1 In at 2.180, 1 In at 2.194, 2 In at 2.897", "gap_on_a_mesh_that_misses_the_band_edges_eV": 1.23}}, {"height_ang": 4.72, "segregation_energy_eV": {"r2SCAN": 0.0}, "r2SCAN": {"without_the_guest": {"stacking": "cubic", "neighbours_ang": "4 In at 2.575"}, "neighbours_ang": "1 In at 2.129, 1 In at 2.177, 2 In at 2.940", "gap_on_a_mesh_that_misses_the_band_edges_eV": 1.24}}, {"height_ang": -5.59, "segregation_energy_eV": {"r2SCAN": 0.025}, "r2SCAN": {"without_the_guest": {"stacking": "cubic", "neighbours_ang": "4 In at 2.575"}, "neighbours_ang": "1 In at 2.166, 1 In at 2.183, 1 In at 2.882, 1 In at 2.955", "gap_on_a_mesh_that_misses_the_band_edges_eV": 1.23}}, {"height_ang": 8.15, "role": "the reference", "stands_at_eV": 0.0, "r2SCAN": {"without_the_guest": {"stacking": "cubic", "neighbours_ang": "4 In at 2.575"}, "neighbours_ang": "1 In at 2.127, 1 In at 2.181, 2 In at 2.939", "gap_on_a_mesh_that_misses_the_band_edges_eV": 1.24}}], "clean_fault_r2SCAN": {"energy_mJ_per_m2": 8.3, "expansion_along_the_normal_ang": 0.007, "volume_for_each_site_ang3": 26.29}, "perfect_crystal_r2SCAN": {"space_group": "F-43m (216)", "unstrained_cell_to_which_the_indices_refer": {"a_ang": 5.946, "b_ang": 5.946, "c_ang": 5.946, "alpha": 90.0, "beta": 90.0, "gamma": 90.0}, "bulk_modulus_at_fixed_shape_and_sites_GPa": 70, "unstrained_gap_on_its_own_denser_mesh_eV": 0.94}, "structures_r2SCAN": {"about": "The atoms are those nearest the guest, in Å from it, with z along the fault's normal.", "cell_ang": [[12.614, -7.283, 0.0], [0.0, 14.566, 0.0], [0.0, 0.0, 34.347]], "at_a_height_of_1.29_ang": ["In -1.776 1.028 0.537", "In -0.157 0.094 -2.167", "In 2.390 1.399 0.954", "In -0.014 -2.773 0.956", "P -2.013 1.163 3.204", "P -0.031 -2.290 -3.317", "P 1.969 1.175 -3.318", "P -4.121 0.002 -0.025", "P -2.062 3.572 -0.026", "P -2.129 1.231 -3.420", "P 2.108 1.196 3.455", "P 0.019 -2.423 3.456", "P 4.227 -0.034 -0.021", "P 2.145 -3.644 -0.021", "P -2.156 -3.665 -0.024", "P 2.096 3.702 -0.025"], "at_the_reference": ["In -1.785 1.025 0.536", "In -0.171 0.093 -2.173", "In 2.395 1.399 0.966", "In -0.019 -2.778 0.964", "P -2.019 1.163 3.203", "P 1.930 -1.120 -3.284", "P -2.076 3.570 -0.022", "P -4.135 0.005 -0.022", "P -0.039 2.400 -3.382", "P -2.104 -1.174 -3.383", "P 2.103 1.196 3.462", "P 0.013 -2.423 3.461", "P 4.227 -0.031 -0.021", "P 2.135 -3.652 -0.021", "P 2.092 3.693 -0.033", "P -2.156 -3.666 -0.032"]}, "run_times": ["r²SCAN relaxation of the perfect crystal, in VASP (2 atoms): 128 s on 16 vCPUs (AMD EPYC).", "r²SCAN relaxation of a fault, with single points of it and of the perfect crystal, in VASP, 2 runs (20 to 40 atoms): 197 to 671 s each on 32 vCPUs (AMD EPYC).", "a search of a guest's sites and forms on the learned potential PET-MAD (240 atoms): 51 s on 16 vCPUs (AMD EPYC).", "r²SCAN runs of the wide cell without a guest, in VASP, 2 runs (240 atoms): 1,075 to 3,933 s each on 32 vCPUs (AMD EPYC).", "r²SCAN relaxation and single point of a guest at one site, in VASP, 5 runs (239 atoms): 7,496 to 10,184 s each on 32 vCPUs (AMD EPYC).", "HSE06 single points on r²SCAN's structures, in VASP, 3 runs (239 atoms): 4,953 to 8,565 s each on 32 vCPUs (AMD EPYC, Intel Xeon).", "PBEsol search for the perfect crystal's volume, in VASP (2 atoms): 20 s on 16 vCPUs (AMD EPYC).", "PBEsol single points on r²SCAN's structures, in VASP, 3 runs (239 atoms): 417 to 453 s each on 32 vCPUs (AMD EPYC, Intel Xeon)."]}